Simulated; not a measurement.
{"film": "amorphous Ga–Zn oxide (Ga:Zn = 2:1)", "defect": "one F in place of an O", "series": "F atoms in place of O in amorphous Ga–Zn oxide (Ga:Zn = 2:1), from site to site", "method": "Plane-wave PAW DFT in our DFT code, at the one k-point (¼, ¼, ¼) and at the film's own fixed lattice. r²SCAN found the structures, with the middle of a smooth cutoff at 330 eV in the searches and then at 540 eV. HSE06, DD-PBE0 and HISS are single points at those structures, at 510 eV. DD-PBE0 has 1/ε∞ = 0.313 of exact exchange, by the film's calculated ε∞, and HISS is a double range-separated hybrid. An even number of electrons was relaxed without spin, and then tested for a lower magnetic state in r²SCAN, but not in the hybrids. \"HSE06, relaxed\" is no single point, but has each structure converged again in HSE06. At each charge DFT relaxed starting structures about the site. Where a first round of those gave a form of the wanted sort, with an even number of electrons, a learned potential proposed more. The lowest form of that sort was taken, which needn't be the lowest in the cell. Where hops were searched, it then settled, step by step, into any lower minimum that it reaches with its charge kept, either over less than 0.2 eV or, if that minimum is no hop away, by a way no higher than its lowest hop. The film wasn't annealed about it. At +1 it's the ion F⁻ at the chosen O's site, or within 2.5 Å of it. At −1, r²SCAN searched for a form that traps two further electrons on metals, of which one lies within 4.2 Å of that site or of the ion. Where there is none, or the level (+1/−1) lies over the conduction edge, it's a shallow donor as far as this search shows, and any such trap is at most metastable. Its starts had the ion at or beside its site, so that form and level are for an ion that has had no time to diffuse away. Parting into a neutral vacancy and a distant ion is often lower, and is estimated apart, where both were calculated. That adds the vacancy's formation energy to that of the added ion that is its cell's lowest in r²SCAN, with no interaction or barrier. Charge 0 wasn't searched, since all three traps of one electron that we tested gave it to the band in a larger cell. A hop moves the defect by over 1.5 Å, or changes which anions are bonded to each other. It keeps its charge all the way, and in r²SCAN has a barrier back of at least 0.15 eV. Ways on which the charge leaves for a band weren't aimed at, and don't count. A move of under 2.5 Å counts only if the ion both loses a metal and gains one. Changing places with an O was hardly searched. A hop may only cross the void that it's in, and leaving that can take several times as much, so the lowest doesn't show how mobile it is. Its hops were aimed at places between the film's atoms. Most leave its own site vacant, though an O may move in. Those by way of a second vacancy, which may be far lower, weren't searched. A hop's barrier is r²SCAN's highest saddle over the start, with no zero-point energy or correction for images. Where it has several, those within 0.1 eV of that one were tested too, and some lower ones, as where its prefactor is large. Its rate adds the waiting time over any of them that lengthens the wait by a quarter or more in some method. An untested one may still be the slowest. A rate is along that one way, and counts no time in any minimum but the start. A hop's end may fall further. A single hop may be undone, so these aren't the activation energies of diffusion. Climbing-image nudged elastic bands (NEBs) ran towards the likeliest neighbouring minima. A saddle was sought at each hump, and any that converged was relaxed down both sides, until saddles, or NEBs with no hump, joined the two ends, or a few rounds had run. The lowest hops found are given, with each sort of end in turn. Rates are from harmonic transition-state theory with quantum modes and no thermal expansion, times Skodje and Truhlar's tunnelling factor for a parabolic barrier. A prefactor is one saddle's rate divided by exp(−barrier/kT), so it includes the zero-point energy, which the barrier leaves out. Every method's rate has r²SCAN's prefactor, in which any other mode within 15 cm⁻¹ of zero counts as 15. The modes are the whole cell's, at the lower cutoff. Structures and charges are r²SCAN's. A way that was still unjoined after a few rounds of NEBs was dropped, unless those put it under every joined hop, in which case more were run. In, Ga and Zn count as bonded to O, F or N within 2.65, 2.35 and 2.5 Å, and to Cl within 0.35 more. Two anions are bonded within 2.1 Å, or 2.3 with Cl. A metal's count of O leaves out an added O₂. Its bond to O is broken or made if it passes that length by 0.15 Å on both sides.", "film's_making": "The film is modelled by 8 cubic, periodic and stoichiometric cells of 168 atoms, with no surface and no hydrogen of their own. A learned potential cooled each from a melt, at 10 K/ps from 1,900 to 700 K, at no pressure. r²SCAN relaxed the cells to zero pressure, though a cube keeps a shear stress of about 1 GPa, and aged them: it put a vacancy (neutral, and +2) or a proton at each O, or a hydride beside each metal atom, relaxed, undid that and relaxed again, and kept any form that was over 0.04 eV lower with no O–O or metal–metal bond. A wider search can still find lower ones. A sputtered or ALD film isn't made so, and its structure may differ.", "known_errors": "At 14 sites of seven such defects in two compositions, r²SCAN's search was repeated with about twice the starts and paths. Two, of F and Cl in an O's place, found lower starts and hadn't ended. Of the others' 14 lowest barriers, eight stayed within 0.05 eV, and six fell, by 3 to 23%, so a lower hop is often missed. Converged again in cells four times as large, in r²SCAN at the lower cutoff, 13 barriers moved by 0.06 eV (root mean square; 4% of their mean), and one of them by about 20%. Another, which moves 26 atoms, didn't converge there. At the same structures, 94 r²SCAN barriers, none of them O₂'s, differed in VASP by 0.05 eV (root mean square; 4% of their mean), and the oxide ion's by 9%. Against the RPA at the same structures, 131 barriers of F, Cl, N₂ and the oxide ion differed by 8% in r²SCAN, 4% in HSE06, 5% in DD-PBE0 and 14% in HISS (root mean squares, over their mean of 1.3 eV). These defects' prefactors weren't tested, and nor was the harmonic approximation.", "lab_check": "We know of no measured barrier or rate that is surely this defect's, so these values are unchecked.", "cell": {"atoms": "Ga48 Zn24 O96", "side_Å": 12.8, "film's_density_g/cm³": 5.08}, "site": "cell 4, site 161 (Ga2Zn), an O that was chosen at random, apart from its cell's others", "charges": [{"charge": "+1", "start": {"it_is": "a fluoride ion", "its_anions": [{"atom": "F", "its_metals_(and_how_many_O_each_has)": "Ga at 1.86 Å (3 O), Zn at 2.20 Å (4 O)", "Bader_charge_e": -0.79}]}, "search": "18 relaxations at neighbouring places, 14 NEBs and 13 saddles, some of which may be the same", "hops": [{"hop": "F moves to another place", "its_move_Å": 3.04, "its_metals": {"kept": "Zn", "lost": "Ga", "gained": "GaZn"}, "from_its_site_at_the_start_and_the_end_Å": [0.2, 2.9], "an_O_ends_within_1_Å_of_where_it_was": false, "saddles_on_the_way": 4, "film's_change": {"furthest_move": "F by 3.04 Å", "move_over_0.5_Å": "1 F, 2 Zn, 6 O and 4 Ga", "bonds_broken": "1 Ga–O and 2 Zn–O", "bonds_made": "1 Ga–O and 2 Zn–O"}, "saddle": {"its_unstable_mode_moves_most": "F", "its_anions": [{"atom": "F", "its_metals_(and_how_many_O_each_has)": "Ga at 1.97 Å (4 O), Zn at 2.02 Å (4 O)", "Bader_charge_e": -0.8}], "atoms_within_3.5_Å_of_the_moving_F_xyz": "F 0.00 0.00 0.00; Ga -0.27 0.94 -1.71; Zn 1.22 1.42 0.75; O 0.54 -0.48 2.20; O -0.75 -0.89 -2.08; O 0.82 2.22 -0.96; Zn 1.09 -2.04 1.24; Ga -1.23 0.14 2.35; O -2.04 1.34 -1.41; O -2.35 1.43 1.79; O 0.29 2.66 1.93; O 3.03 0.99 1.08; Ga -2.19 -2.09 -1.58; Ga -2.91 1.88 0.08", "imaginary_wavenumber_cm⁻¹": 120}, "end": {"it_is": "a fluoride ion", "its_anions": [{"atom": "F", "its_metals_(and_how_many_O_each_has)": "Zn at 2.02 Å (3 O), Ga at 2.11 Å (4 O), Zn at 2.15 Å (4 O)", "Bader_charge_e": -0.78}]}, "end_over_the_start_eV": {"r²SCAN": 1.12, "HSE06": 1.04, "DD-PBE0": 0.93, "HISS": 0.84, "HSE06, relaxed": 1.05}, "barrier_eV": {"r²SCAN": 1.73, "HSE06": 1.62, "DD-PBE0": 1.49, "HISS": 1.36, "HSE06, relaxed": 1.64}, "barrier's_range_across_methods": {"eV": 0.38, "percent_of_their_mean": 24}, "zero-point_change_eV": 0.14, "rates": {"100 °C": {"prefactor_THz": 0.021, "log10_of_the_rate_per_second": {"r²SCAN": -13.1, "HSE06": -11.6, "DD-PBE0": -9.8, "HISS": -8.0, "HSE06, relaxed": -11.8}, "range_in_decades": 5.1}, "250 °C": {"prefactor_THz": 0.044, "log10_of_the_rate_per_second": {"r²SCAN": -6.1, "HSE06": -5.0, "DD-PBE0": -3.7, "HISS": -2.4, "HSE06, relaxed": -5.1}, "range_in_decades": 3.7}, "400 °C": {"prefactor_THz": 0.061, "log10_of_the_rate_per_second": {"r²SCAN": -2.2, "HSE06": -1.4, "DD-PBE0": -0.4, "HISS": 0.6, "HSE06, relaxed": -1.5}, "range_in_decades": 2.8}}, "notes": ["Much of the cell rearranges on the way, so its barrier and prefactor may depend strongly on the cell's size."]}], "barriers_of_the_other_hops_that_were_found,_in_r²SCAN_at_the_lower_cutoff_eV": [2.47, 2.88, 3.2, 3.35]}], "note_on_the_runs": "A run of rough relaxations has up to four, with the time of all and the steps of the longest.", "run_times": ["rough r²SCAN relaxations of a search, in our DFT code, 5 runs (168 atoms): 648 to 1,655 s each on 4 vCPUs (AMD EPYC, Intel Xeon).", "rough r²SCAN bands, with their saddles and descents, in our DFT code, 14 runs (168 atoms): 176 to 3,749 s each on 4 vCPUs (AMD EPYC, AMD EPYC 9755, Intel Xeon).", "r²SCAN saddle search and single point, in our DFT code (168 atoms): 298 s on 8 vCPUs (AMD EPYC 9755).", "single points in HSE06, DD-PBE0, HISS, with the search for lower states, in our DFT code, 2 runs (168 atoms): 43 to 56 s each on one H100.", "HSE06 saddle search and single point, in our DFT code (168 atoms): 27 s on one H100.", "r²SCAN relaxation and single point, in our DFT code (168 atoms): 217 s on 8 vCPUs (Intel Xeon 6975P-C).", "HSE06 relaxation and single point, in our DFT code (168 atoms): 30 s on one H100.", "the whole cell's rough r²SCAN force constants, by finite differences, in our DFT code, 2 runs (168 atoms): 198 to 223 s each on one H100."]}